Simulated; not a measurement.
{"material": "P2/c NiWO₄(120) on R-3c ScBO₃(10-11)", "family": "junctions of semiconductors and insulators", "design": {"substrate": "ScBO3", "film": "NiWO4", "fit": 1}, "method": "One abrupt interface between two stoichiometric slabs in vacuum, at 0 K, with the film strained to the substrate. Indices are on the axes of each space group's standard setting. Each crystal was relaxed beforehand in r²SCAN+rVV10 in VASP. The learned potential PET-MAD ranked its faces and endings, and with D3 chose the arrangement, and but for magnetic metals and some other magnets set the film's thinning and inner displacements and each slab's far face, which DFT holds as they are. r²SCAN+rVV10 in our DFT code (PAW, 480 eV, dipole correction) relaxed up to 6 Å on each side of the interface, and the same atoms of each slab alone, for up to three pairs of endings. The values are those of the pair with the highest work of separation less the cost of its two cuts, which is the potential's less what the bare slabs gain in DFT. Band edges are those of the unstrained bulk crystals in HSE06, plus any spin–orbit shift from r²SCAN in VASP, lined up by the atoms' potentials in each slab's middle, and followed to the interface along any field there.", "check_against_measurements": {"summary": "The valence offsets were compared with published measurements on 103 pairs, whatever face was measured, and the conduction offsets on 40, many of them derived from measured gaps. They were 0.91 and 0.93 eV off (root mean square). Half of the valence offsets were within 0.38 eV, but 19 missed by over 1 eV, and the worst by 3.9 eV. Sorted afterwards, those with a face that is said to be made neutral by a partly filled plane, or with a warning of a field, did no better than predicting no change, and those with a gap of over 6 eV were about 1.2 eV off. The work and the dipole are unchecked. About a fifth of the library was added after this comparison: most of its magnets, ordered alloys and semimetals, every crystal of over 24 atoms, and those with Pr, Nd or a noble gas.", "properties": {"valence offset": {"bar": "missed, with a mean error in a change of 0.92 eV, against a bar of 0.35 and 1.76 for predicting no change", "least_change_taken_as_resolved": "0.95 eV"}, "conduction offset": {"bar": "missed, with a mean error in a change of 0.70 eV, against a bar of 0.35 and 1.42 for predicting no change", "least_change_taken_as_resolved": "0.95 eV"}}}, "known_limit": "Our DFT code often warns that a k-mesh, which is shifted off Γ, lacks the crystal's symmetry. For 107 bulk crystals with that warning, the HSE06 gaps were within 0.1 eV of VASP's. Its effect on the slabs is untested.", "warnings": ["HSE06 can miss a magnet's gap by over 1 eV. It makes those of iron(III)'s and chromium(III)'s oxides too wide, and those of manganese(II)'s compounds too narrow.", "Nothing tests how far the two crystals would react in time, or whether this interface could be grown. Other faces, endings or oxygen contents can give very different values."], "caution": "Some of these results are doubtful; see the notes after them.", "substrate": {"formula": "ScBO3", "space_group": "R-3c", "lattice_lengths_A": [4.764, 4.764, 15.254], "face": "(10-11)", "cells_in_the_ending": 2, "outer_planes_before_relaxing": "ScO₂, B₂O₂ at 1.2 Å, Sc₂O₂ at 2.1 Å, O₂ at 2.3 Å", "on_the_relaxed_bare_face": "each element's outermost atom lies at a depth of 0.0 Å for O, 0.4 Å for Sc and 1.0 Å for B", "hse06_gap_eV": 6.32, "r2scan_rvv10_gap_without_spin_orbit_coupling_eV": 4.82, "spin_orbit_coupling_included": false, "bare_ionisation_energy_eV": 7.82, "bare_electron_affinity_eV": 1.5}, "film": {"formula": "NiWO4", "space_group": "P2/c", "lattice_lengths_A": [4.557, 5.634, 4.89], "face": "(120)", "cells_in_the_ending": 1, "outer_planes_before_relaxing": "Ni, O₂ at 0.4 Å, WO at 1.4 Å, O₃ at 1.7 Å (the cut goes through a plane of O₄, and leaves it partly filled, with O₂)", "on_the_relaxed_bare_face": "each element's outermost atom lies at a depth of 0.0 Å for O, 0.6 Å for Ni and 1.3 Å for W", "note": "The lattice lengths are the unstrained crystal's, and the bare levels the strained film's.", "hse06_gap_eV": 3.89, "r2scan_rvv10_gap_without_spin_orbit_coupling_eV": 2.11, "spin_orbit_coupling_included": false, "bare_ionisation_energy_eV": 8.19, "bare_electron_affinity_eV": 4.3}, "fit": "1 cell of NiWO₄(120) on 2 of ScBO₃(10-11), with [001] along [1-210], in 50.2 Å² and 196 atoms; the film is strained by −1.6% and −2.6% in the plane and +2.4% along its normal", "values": {"valence_offset_eV": 0.73, "conduction_offset_eV": -1.7, "work_of_separation_J_per_m2": 0.96, "shortest_distance_across_A": 2.04, "interface_dipole_eV": 1.11, "alignment": "straddling (type I), with the lower conduction edge in NiWO₄ and the higher valence edge in NiWO₄"}, "standard_errors": {}, "definitions": {"valence_offset_eV": "The film's valence edge less the substrate's.", "conduction_offset_eV": "The film's conduction edge less the substrate's.", "work_of_separation_J_per_m2": "The energy to part the interface into two relaxed slabs, with the film still strained.", "shortest_distance_across_A": "The shortest distance between an atom of the substrate and one of the film.", "interface_dipole_eV": "How far joining raises the film's levels against the substrate's, from where a common vacuum level puts them."}, "search": ["the learned potential PET-MAD, with D3's dispersion, relaxed 32 placings, and has a work of separation of 1.03 J/m² for this one", "ScBO₃(10-11) is made neutral by a partly filled outer plane, and ends, before relaxing and in 2 cells of its face, in ScO₂, B₂O₂ at 1.2 Å, Sc₂O₂ at 2.1 Å, O₂ at 2.3 Å", "NiWO₄ ends, before relaxing and in one cell of its face, in Ni, O₂ at 0.4 Å, WO at 1.4 Å, O₃ at 1.7 Å (the cut goes through a plane of O₄, and leaves it partly filled, with O₂)", "the potential has no spin, and was given Mg in place of Ni"], "other_endings": [], "bonding": "shortest distance across 2.04 Å (Ni–O, the film's atom first); contacts within 1.17 times their covalent radii and 0.7 Å of both atoms' shortest: Ni–O 4.0 per nm² at 2.04 Å, O–Sc 4.0 per nm² at 2.22–2.25 Å", "magnetism": ["bulk NiWO₄ is antiferromagnetic, with 1.6 µB on Ni, which came lowest from 7 collinear starts in VASP's r²SCAN before it was relaxed, by 11 meV for each magnetic atom; longer and non-collinear orders weren't tried, and the real crystal's may differ", "in our DFT code's spheres, which differ from VASP's, its magnetic atoms nearest the interface have 1.6 µB on Ni, against 1.6 µB on Ni at the bare face; inside the slab they have 1.6 µB on Ni", "NiWO₄'s cells are counted as magnetic ones, and its slab's moments needn't cancel", "NiWO₄'s edges leave out spin–orbit coupling", "with spins started as in the bulk, the joined cell has 0.0 µB, and its parts 0.0"], "moments_of_the_structures_atoms_bohr_magnetons": [-0.0, -0.0, 0.0, 0.0, -0.0, 0.0, 0.0, 0.0, -0.0, 0.0, 0.0, 0.0, 0.0, -0.0, 0.0, -0.0, -0.0, -0.0, -0.0, 0.0, 0.0, 0.0, 0.0, 0.0, -0.0, -0.0, 0.0, -0.0, 0.0, 0.0, -0.0, 0.0, -0.0, 0.0, -0.0, 0.0, -0.0, 0.0, 0.0, 0.0, -0.0, 0.0, -0.0, -0.0, 0.0, -0.0, 0.0, 0.0, 0.0, -0.0, 0.0, 0.0, 0.0, -0.0, -0.0, 0.0, 0.0, 0.0, -0.0, 0.0, 0.0, 0.0, -0.0, -0.0, 0.0, -0.0, 0.0, 0.0, -0.0, 0.0, 0.0, 0.0, -0.0, 0.0, 0.0, 0.0, -0.0, 0.0, 0.0, -0.0, -0.0, 0.0, -0.0, -0.0, 0.0, -0.0, 0.0, 0.01, -0.0, -0.0, 0.0, 0.0, 0.0, 0.0, 0.04, -0.0, -0.0, -0.0, 0.04, -0.0, -1.58, -0.04, -0.05, -0.01, -0.03, 0.03, 0.02, -0.04, 0.0, 1.64, 0.02, -0.1, 0.02, -0.07, -1.64, 0.0, 0.02, -0.05, -0.07, 0.03, -0.0, -1.63, -0.05, 0.02, -0.03, 0.04, 1.63, -0.01, -0.02, 0.06, 0.05, -0.02, -0.0, 1.62, 0.05, -0.02, 0.02, -0.05, -1.61, 0.0, 0.02, -0.05, -0.05, 0.02, 0.0, -1.61, -0.05, 0.02, -0.02, 0.05, 1.61, -0.0, -0.02, 0.05, 0.05, -0.02, -0.0, 1.61, 0.05, -0.02, 0.02, -0.06, -1.61, 0.01, 0.02, -0.06, -0.06, 0.02, 0.01, -1.62, -0.05, 0.03, -0.02, 0.05, 1.61, 0.0, -0.03, 0.07, 0.05, -0.02, 0.0, 1.6, 0.07, -0.02, 0.03, -0.03, -1.62, -0.0, 0.02, -0.02, -0.03, 0.04, 0.01, 0.04, 0.02, 1.64], "structure": {"cell_A": [[4.764, 0.0, 0.0], [0.0, 10.535, 0.0], [0.0, 0.0, 56.0]], "symbols": "O O Sc B O B O O O Sc Sc O O B O B O O O Sc Sc O O B O B O O O Sc Sc O O B O B O O O Sc Sc O O B O B O O O Sc Sc O O B O B O O O Sc Sc O O B O B O O O Sc Sc O O B O B O O O Sc Sc O O B O B O O O Sc Sc O O B O B O Sc O O Ni O O W O O O O W Ni O O O O Ni W O O O O W Ni O O O O Ni W O O O O W Ni O O O O Ni W O O O O W Ni O O O O Ni W O O O O W Ni O O O O Ni W O O O O W Ni O O O O Ni W O O O O W Ni O O O O Ni W O O O O W O O Ni", "substrate_atoms": 100, "positions_from_the_learned_potential_A": [[1.51, 3.31, 7.75], [4.23, 5.88, 7.33], [2.42, 5.13, 7.75], [2.31, 2.34, 8.39], [3.59, 2.13, 8.07], [0.05, 6.62, 8.32], [1.43, 6.83, 8.25], [3.24, 4.45, 9.43], [0.8, 9.5, 9.26], [0.04, 2.99, 9.34], [2.35, 8.35, 9.51], [1.7, 1.79, 9.51], [4.11, 7.06, 9.42], [2.42, 4.71, 10.49], [1.06, 4.73, 10.32], [0.07, 9.89, 10.32], [3.44, 9.94, 10.28], [4.07, 2.25, 11.19], [1.69, 7.49, 11.22], [4.76, 6.23, 11.35], [2.39, 0.95, 11.31], [3.05, 5.05, 11.65], [0.7, 10.23, 11.52], [4.76, 2.55, 12.35], [1.38, 2.56, 12.34], [2.39, 7.81, 12.38], [3.76, 7.82, 12.33], [0.69, 5.4, 13.2], [3.07, 0.14, 13.2], [2.38, 4.13, 13.35], [0.0, 9.4, 13.35], [4.07, 2.86, 13.51], [1.69, 8.12, 13.51], [0.0, 5.72, 14.35], [3.38, 5.72, 14.35], [2.38, 0.45, 14.35], [1.0, 0.45, 14.35], [1.69, 3.31, 15.19], [4.07, 8.58, 15.19], [2.38, 7.3, 15.34], [0.0, 2.04, 15.34], [0.69, 6.03, 15.5], [3.07, 0.76, 15.5], [2.38, 3.62, 16.34], [3.76, 3.62, 16.34], [0.0, 8.89, 16.34], [1.38, 8.89, 16.34], [3.07, 6.48, 17.18], [0.69, 1.21, 17.18], [0.0, 5.21, 17.34], [2.38, 10.47, 17.34], [1.69, 3.93, 17.49], [4.07, 9.2, 17.49], [2.38, 6.79, 18.33], [1.0, 6.79, 18.33], [0.0, 1.53, 18.33], [3.38, 1.53, 18.33], [4.07, 4.39, 19.17], [1.69, 9.65, 19.17], [0.0, 8.38, 19.33], [2.38, 3.11, 19.33], [3.07, 7.11, 19.48], [0.69, 1.84, 19.48], [0.0, 4.7, 20.32], [1.38, 4.7, 20.32], [2.38, 9.97, 20.32], [3.76, 9.97, 20.32], [0.69, 7.56, 21.16], [3.07, 2.29, 21.16], [2.38, 6.28, 21.32], [0.0, 1.02, 21.32], [4.07, 5.01, 21.48], [1.69, 10.28, 21.48], [4.76, 7.89, 22.3], [3.38, 7.88, 22.31], [2.37, 2.61, 22.29], [1.0, 2.59, 22.32], [1.71, 5.43, 23.12], [4.08, 0.2, 23.14], [2.38, 9.52, 23.35], [0.02, 4.17, 23.32], [0.7, 8.2, 23.45], [3.05, 2.95, 23.45], [2.38, 5.7, 24.28], [3.75, 5.7, 24.34], [4.69, 0.54, 24.37], [1.31, 0.49, 24.42], [3.1, 8.58, 25.06], [0.6, 3.33, 25.19], [0.03, 7.35, 25.18], [2.4, 2.11, 25.19], [1.65, 5.96, 25.41], [3.93, 0.91, 25.41], [2.52, 8.11, 26.22], [1.22, 8.34, 26.51], [4.69, 3.75, 26.34], [3.3, 3.63, 26.4], [2.32, 5.24, 27.28], [3.41, 7.29, 26.96], [0.58, 4.33, 27.37], [1.6, 3.61, 48.06], [0.49, 5.12, 48.52], [1.65, 1.79, 48.67], [2.34, 0.72, 47.41], [3.97, 1.35, 47.21], [2.39, 9.52, 47.73], [3.66, 7.08, 47.35], [3.07, 4.36, 47.05], [4.5, 5.6, 46.99], [2.18, 8.0, 46.38], [0.48, 8.92, 45.9], [0.75, 3.76, 46.14], [1.28, 6.18, 46.05], [1.53, 1.04, 45.84], [4.6, 2.08, 45.44], [2.16, 4.54, 45.05], [3.69, 5.58, 44.94], [2.91, 2.97, 44.69], [3.83, 0.38, 44.61], [2.99, 8.27, 44.51], [4.54, 9.28, 44.35], [2.18, 1.17, 43.82], [0.51, 2.27, 43.45], [0.62, 7.66, 43.42], [1.29, 9.99, 43.38], [1.39, 4.92, 43.49], [4.47, 5.96, 43.03], [2.11, 8.39, 42.45], [3.66, 9.39, 42.3], [2.9, 6.82, 42.15], [3.73, 4.17, 42.17], [2.96, 1.6, 42.02], [4.52, 2.6, 41.87], [2.13, 5.0, 41.39], [0.5, 6.11, 41.02], [0.58, 0.99, 40.96], [1.28, 3.28, 40.91], [1.35, 8.69, 40.85], [4.49, 9.8, 40.48], [2.1, 1.66, 39.99], [3.65, 2.67, 39.84], [2.89, 0.1, 39.7], [3.72, 7.98, 39.71], [2.96, 5.41, 39.56], [4.51, 6.41, 39.42], [2.12, 8.81, 38.93], [0.5, 9.92, 38.56], [0.57, 4.8, 38.5], [1.27, 7.09, 38.45], [1.35, 1.97, 38.39], [4.48, 3.07, 38.02], [2.09, 5.47, 37.54], [3.65, 6.48, 37.39], [2.88, 3.91, 37.24], [3.72, 1.26, 37.26], [2.95, 9.22, 37.11], [4.51, 10.22, 36.96], [2.12, 2.09, 36.48], [0.49, 3.2, 36.11], [0.56, 8.61, 36.05], [1.27, 0.36, 36.0], [1.34, 5.78, 35.94], [4.48, 6.89, 35.57], [2.09, 9.29, 35.09], [3.64, 10.29, 34.94], [2.88, 7.72, 34.79], [3.71, 5.07, 34.8], [2.95, 2.5, 34.66], [4.49, 3.47, 34.53], [2.13, 5.92, 33.95], [0.45, 6.97, 33.5], [0.53, 1.92, 33.56], [1.22, 4.22, 33.52], [1.31, 9.63, 33.52], [4.4, 0.21, 33.14], [2.04, 2.66, 32.54], [3.59, 3.62, 32.39], [2.74, 1.01, 32.34], [3.67, 8.91, 32.31], [2.94, 6.26, 32.02], [4.48, 7.38, 31.94], [1.98, 9.83, 31.54], [0.27, 0.28, 31.17], [0.57, 5.69, 30.97], [1.18, 8.08, 30.98], [1.34, 2.99, 30.98], [4.39, 3.9, 30.45], [2.12, 6.4, 30.13], [3.58, 7.56, 29.95], [2.94, 4.94, 29.42], [4.06, 2.31, 29.27], [2.57, 10.45, 29.76], [4.19, 0.57, 29.61], [0.11, 10.11, 28.32], [1.28, 6.72, 28.57], [0.0, 8.18, 28.18]], "relaxed_positions_A": [[1.51, 3.31, 7.75], [4.23, 5.88, 7.33], [2.42, 5.13, 7.75], [2.31, 2.34, 8.39], [3.59, 2.13, 8.07], [0.05, 6.62, 8.32], [1.43, 6.83, 8.25], [3.24, 4.45, 9.43], [0.8, 9.5, 9.26], [0.04, 2.99, 9.34], [2.35, 8.35, 9.51], [1.7, 1.79, 9.51], [4.11, 7.06, 9.42], [2.42, 4.71, 10.49], [1.06, 4.73, 10.32], [0.07, 9.89, 10.32], [3.44, 9.94, 10.28], [4.07, 2.25, 11.19], [1.69, 7.49, 11.22], [4.76, 6.23, 11.35], [2.39, 0.95, 11.31], [3.05, 5.05, 11.65], [0.7, 10.23, 11.52], [4.76, 2.55, 12.35], [1.38, 2.56, 12.34], [2.39, 7.81, 12.38], [3.76, 7.82, 12.33], [0.69, 5.4, 13.2], [3.07, 0.14, 13.2], [2.38, 4.13, 13.35], [0.0, 9.4, 13.35], [4.07, 2.86, 13.51], [1.69, 8.12, 13.51], [0.0, 5.72, 14.35], [3.38, 5.72, 14.35], [2.38, 0.45, 14.35], [1.0, 0.45, 14.35], [1.69, 3.31, 15.19], [4.07, 8.58, 15.19], [2.38, 7.3, 15.34], [0.0, 2.04, 15.34], [0.69, 6.03, 15.5], [3.07, 0.76, 15.5], [2.38, 3.62, 16.34], [3.76, 3.62, 16.34], [0.0, 8.89, 16.34], [1.38, 8.89, 16.34], [3.07, 6.48, 17.18], [0.69, 1.21, 17.18], [0.0, 5.21, 17.34], [2.38, 10.47, 17.34], [1.69, 3.93, 17.49], [4.07, 9.2, 17.49], [2.38, 6.79, 18.33], [1.0, 6.79, 18.33], [0.0, 1.53, 18.33], [3.38, 1.53, 18.33], [4.07, 4.39, 19.17], [1.69, 9.65, 19.17], [0.0, 8.38, 19.33], [2.38, 3.11, 19.33], [3.07, 7.11, 19.48], [0.69, 1.84, 19.48], [0.0, 4.7, 20.32], [1.38, 4.7, 20.32], [2.38, 9.97, 20.32], [3.76, 9.97, 20.32], [0.69, 7.56, 21.16], [3.07, 2.29, 21.16], [2.38, 6.28, 21.32], [0.0, 1.02, 21.32], [4.07, 5.01, 21.48], [1.69, 10.28, 21.48], [4.76, 7.88, 22.3], [3.38, 7.88, 22.32], [2.37, 2.61, 22.3], [1.0, 2.59, 22.32], [1.71, 5.44, 23.13], [4.08, 0.2, 23.14], [2.38, 9.52, 23.36], [0.02, 4.17, 23.32], [0.7, 8.19, 23.46], [3.05, 2.95, 23.45], [2.38, 5.71, 24.3], [3.76, 5.71, 24.35], [4.69, 0.54, 24.36], [1.31, 0.49, 24.4], [3.11, 8.58, 25.09], [0.6, 3.34, 25.19], [0.04, 7.35, 25.21], [2.4, 2.11, 25.2], [1.66, 5.98, 25.43], [3.93, 0.92, 25.4], [2.55, 8.13, 26.26], [1.25, 8.37, 26.55], [4.69, 3.74, 26.34], [3.3, 3.63, 26.39], [2.32, 5.21, 27.3], [3.44, 7.28, 26.98], [0.58, 4.31, 27.38], [1.59, 3.64, 47.99], [0.49, 5.15, 48.44], [1.65, 1.82, 48.59], [2.34, 0.75, 47.33], [3.97, 1.38, 47.13], [2.39, 9.55, 47.65], [3.66, 7.11, 47.27], [3.07, 4.4, 46.97], [4.49, 5.63, 46.91], [2.18, 8.03, 46.3], [0.48, 8.95, 45.83], [0.75, 3.8, 46.06], [1.28, 6.22, 45.97], [1.53, 1.07, 45.77], [4.6, 2.12, 45.36], [2.15, 4.57, 44.97], [3.69, 5.61, 44.87], [2.91, 3.0, 44.61], [3.83, 0.41, 44.53], [2.98, 8.3, 44.43], [4.53, 9.31, 44.28], [2.18, 1.2, 43.74], [0.51, 2.31, 43.37], [0.61, 7.7, 43.35], [1.29, 10.02, 43.3], [1.38, 4.95, 43.42], [4.47, 5.99, 42.95], [2.1, 8.42, 42.37], [3.66, 9.42, 42.22], [2.89, 6.85, 42.07], [3.73, 4.2, 42.09], [2.96, 1.63, 41.94], [4.52, 2.63, 41.8], [2.13, 5.03, 41.31], [0.5, 6.14, 40.94], [0.57, 1.02, 40.88], [1.28, 3.31, 40.83], [1.35, 8.73, 40.77], [4.49, 9.83, 40.4], [2.1, 1.7, 39.92], [3.65, 2.7, 39.77], [2.89, 0.13, 39.62], [3.72, 8.01, 39.64], [2.96, 5.44, 39.49], [4.51, 6.44, 39.34], [2.12, 8.85, 38.86], [0.5, 9.95, 38.49], [0.57, 4.83, 38.43], [1.27, 7.12, 38.37], [1.34, 2.0, 38.32], [4.48, 3.11, 37.95], [2.09, 5.51, 37.46], [3.64, 6.51, 37.31], [2.88, 3.94, 37.16], [3.72, 1.29, 37.18], [2.95, 9.25, 37.03], [4.5, 10.26, 36.89], [2.12, 2.12, 36.4], [0.49, 3.23, 36.03], [0.56, 8.64, 35.97], [1.27, 0.4, 35.92], [1.34, 5.81, 35.86], [4.48, 6.92, 35.49], [2.09, 9.32, 35.01], [3.64, 10.32, 34.86], [2.88, 7.75, 34.71], [3.71, 5.1, 34.73], [2.95, 2.53, 34.58], [4.5, 3.5, 34.44], [2.11, 5.96, 33.95], [0.46, 6.98, 33.49], [0.54, 1.92, 33.51], [1.25, 4.24, 33.47], [1.28, 9.65, 33.45], [4.4, 0.2, 33.05], [2.06, 2.66, 32.5], [3.62, 3.63, 32.32], [2.77, 1.0, 32.28], [3.65, 8.94, 32.29], [2.92, 6.28, 32.04], [4.46, 7.39, 31.92], [1.97, 9.82, 31.57], [0.31, 0.27, 31.14], [0.55, 5.68, 31.0], [1.18, 8.08, 30.96], [1.3, 2.98, 30.96], [4.43, 3.91, 30.41], [2.12, 6.38, 30.15], [3.58, 7.54, 29.95], [2.94, 4.91, 29.45], [4.01, 2.3, 29.31], [2.54, 10.39, 29.79], [4.15, 0.55, 29.61], [0.06, 10.12, 28.28], [1.26, 6.68, 28.58], [0.06, 8.18, 28.19]], "largest_force_eV_per_A": 0.051}, "notes_on_the_results": {"warnings": ["ScBO₃'s bare levels, and so the dipole, are those of its partly filled plane, and may be far from a real surface's. So may the line-up, where the crystals hardly bond.", "NiWO₄'s bare levels, and so the dipole, are those of its partly filled plane, and may be far from a real surface's. So may the line-up, where the crystals hardly bond.", "The joined cell has rearranged, moving an atom of O in ScBO₃ by 2.1 Å, and another search could end elsewhere.", "Alone, the slab of ScBO₃ has rearranged, moving an atom of O by 2.2 Å, much as in the joined cell. Its bare levels are that slab's, and the work is measured against it."]}, "run_times": ["structure search with the learned potential PET-MAD and D3 (196 atoms): 576 s on 16 vCPUs (AMD EPYC).", "r²SCAN+rVV10 potentials and edges of a bulk crystal in our DFT code, 2 runs (10 to 24 atoms): 5 to 18 s each on 16 vCPUs (AMD EPYC).", "HSE06 band edges of a bulk crystal in our DFT code (10 atoms): 11 s on 16 vCPUs (Intel Xeon).", "HSE06 band edges of a bulk crystal in our DFT code (24 atoms): 15 s on 60 vCPUs (AMD EPYC).", "r²SCAN+rVV10 relaxation of a slab in our DFT code, 3 runs (96 to 196 atoms): 55 to 1,110 s each on 16 vCPUs (AMD EPYC, Intel Xeon).", "r²SCAN+rVV10 single point of a slab in our DFT code (196 atoms): 312 s on 60 vCPUs (Intel Xeon).", "r²SCAN+rVV10 single point of a slab in our DFT code, 2 runs (96 to 100 atoms): 45 to 137 s each on 16 vCPUs (Intel Xeon)."]}